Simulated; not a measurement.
{"formula": "Pt2ZrAl", "space_group": "P6_3/mmc", "property": "orbital make-up of the electronic states", "method": {"name": "r²SCAN, with Löwdin's projections of the states", "program": "our DFT code", "known_error": "In our tests on 61 crystals, our DFT code and VASP agreed within 0.05 eV on a centre and 1 point on a share nine times in ten, but another choice of orbitals often changes a share by 10 to 60% of itself, and typically moves a centre by 0.1 eV, or by 0.3 for an early metal's d and 0.7 for a metal's p."}, "notes": ["Our DFT code projects the states on free atoms' orbitals, made orthogonal by Löwdin's method, and our own script averages over energy, so counts and shares are approximate.", "A shell's centre is the mean energy of the middle 80% of its filled states, over all its element's atoms, and its marks are the means around their 10% and 90% points. Its count includes its share of the bonds, so a formally empty shell has one too.", "Energies are from the Fermi level, and states are counted down to −12 eV, or −17 for Zr 4d and Al 3p. A shell may have gaps between its marks, so its centre is a mean and needn't be a level. Weight in a distant band can pull a mark far out, and the centre too.", "Densities of states are of both spins, and are converged to about 5%, except beside narrow peaks and in dips. Those at the Fermi level are averaged over about 0.1 eV, so beside a steep edge they take in its tail.", "The rest of the states lies in shells that aren't named, such as most elements' outer s, or in no orbital, as between the atoms. Most metals' empty p shells aren't projected on, so their neighbours' counts and shares take in part of that weight.", "These states are calculated without spin–orbit coupling, which would split Pt 5d."], "structure": {"cell": {"a": 4.272, "c": 8.684}, "sites": [["Zr", "2c", "1/3", "2/3", 0.25], ["Pt", "4f", "1/3", "2/3", 0.587], ["Al", "2a", 0, 0, 0]], "relaxed_in": "r²SCAN", "starting_structure": "a guess, made by putting other elements into a known structure and scaling its cell"}, "values": {"filled_shells": {"Zr 4d": {"electrons_per_atom": 2.9, "centre_eV": -2.78, "lower_mark_eV": -6.1, "upper_mark_eV": -0.3}, "Pt 5d": {"electrons_per_atom": 8.9, "centre_eV": -3.93, "lower_mark_eV": -5.8, "upper_mark_eV": -2.0}, "Al 3p": {"electrons_per_atom": 2.4, "centre_eV": -3.49, "lower_mark_eV": -6.8, "upper_mark_eV": -0.3}}, "states_at_the_fermi_level_per_eV_per_atom": 0.57, "mean_states_per_eV_per_atom_in_ranges_from_the_fermi_level": {"−1.5 to 0 eV": 0.49, "−0.3 to 0 eV": 0.65, "0 to 0.3 eV": 0.33, "0 to 1.5 eV": 0.37}, "shares_at_the_fermi_level_percent": {"Zr 4d": 38, "Al 3p": 30, "Pt 5d": 17, "the rest": 16}, "states_at_the_fermi_level_per_eV_per_atom_of_its_element": {"Zr 4d": 0.86, "Pt 5d": 0.19, "Al 3p": 0.67}}, "ground_state": {"method": "r²SCAN", "program": "our DFT code", "energy_above_hull_meV_per_atom": 0, "magnetic_order": "none"}, "notes_on_the_results": {"notes": ["Within 1.5 eV of the Fermi level the density of states, per eV and atom and averaged over about 0.1 eV, is highest (0.89) at +1.25 eV. Within 1.5 eV of the Fermi level it is lowest (0.12) at +0.80 eV."]}, "run_times": {"this_property": ["Our DFT code, r²SCAN single point with density of states (8 atoms, 400 k-points, 2,592-point k-mesh for the density of states): 26 s on 4 vCPUs (AMD EPYC)."]}}